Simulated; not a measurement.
{"subject": "Segregation of Ta to the Σ7 (321)[-111] symmetric tilt boundary of Ir (fcc)", "series": ["Guests at the Σ7 (321)[-111] symmetric tilt boundary of Ir (fcc), in which the guest changes", "Ta at the grain boundaries of Ir (fcc), in which the boundary changes", "Ta at the Σ7 (321)[-111] symmetric tilt boundary of fcc metals, in which the host changes"], "method": "Plane-wave PAW r²SCAN, at a cutoff of 570 eV, with no spin–orbit coupling, zero-point energy or entropy. The periodic cell has 144 sites and one guest for every 0.83 nm² of the boundary, 8.6 Å from its images. Its size is fixed, and its second boundary, whose atoms are held, is 12.6 Å away. The learned potential PET-MAD proposed forms at the boundary from 22 starts. r²SCAN relaxed 6 of those forms, mostly the likeliest to be lowest. The perfect crystal, in a cell of 108 sites, was searched likewise. The starts had the guest both on sites and in holes, and an atom that it replaces goes to the perfect crystal. A guest beside a vacancy wasn't tried, and a large one may lie lower there. Relaxations ran to 0.015 eV/Å, looser than the program's default, on 5 k-points with a Gaussian smearing of 0.25 eV. Each energy is a single point on 29 k-points, at a smearing of 0.15 eV, with a search for lower electronic states, extrapolated to no smearing. In those the program solves a few k-points and interpolates to the rest, which isn't its default, and the search's trials take a coarser mesh. The other cells' meshes are about as dense. The other methods are such single points on r²SCAN's lowest structures, scaled to their own volume of Ir: PBEsol (330 eV, lengths × 0.9959) and RPBE (330 eV, lengths × 1.011). Neighbours are an element's atoms up to 1.25 times as far as its nearest. A segregation energy is a form's energy less that of the guest's lowest form in the perfect crystal, so a negative one means that the boundary binds it. Whether the guest would dissolve or precipitate isn't tested.", "known_errors": "In our tests on 14 cases in metals, twice the area moved the lowest segregation energy by 0.04 eV on average (6% of the mean size, and at most 0.20 eV), and the change in the work of separation by 0.05 eV on average (5% of the mean size, and at most 0.39 eV). Harder searches on other potentials found a form over 0.05 eV lower, in the bulk or at the boundary, in none of 40 random cases, and on the faces in 1 of 40.", "lab_check": "This sort missed its lab check, of segregation energies in metals. Differences between guests' enthalpies in one metal were off by 0.43 eV, or 139% of their measured size. The median of three of our higher-energy boundaries stood for a polycrystal. Ours is the lowest site's energy at 0 K, while a measurement is made hot, and averages over many sites.", "clean_boundary": {"method": "r²SCAN", "crystal": "fcc", "sigma": 7, "disorientation_deg": 38.21, "energy_J_m2": 1.521, "excess_volume_A": 0.28, "work_of_separation_J_m2": 4.77, "roomiest_hole_radius_A": 2.17, "roomiest_hole_radius_in_the_bulk_A": 1.92, "repeat_in_coincidence_cells": 1, "found_by": "A search of 1,725 trials on interatomic potentials, ranked by the learned PET-MAD, varied the grains' slide, the boundary's number of atoms and its repeat, at the crystal's composition. r²SCAN relaxed the lowest candidates, and this is the lowest of those that ended soundly, or the simplest that ties with it."}, "in_the_perfect_crystal": [{"form": "in place of Ir", "r²SCAN": {"site_without_the_guest": {"neighbours": "12 Ir at a mean 2.72 Å", "Voronoi_volume_A3": 14.2}, "guest_to_neighbours_A": {"Ir": [2.72, 2.72, 2.72, 2.72, 2.72, 2.72, 2.72, 2.72, 2.72, 2.72, 2.72, 2.72]}, "guest_Voronoi_volume_A3": 14.2, "largest_move_of_the_host_A": 0.03, "guest_Bader_charge_e": 1.77}}], "at_the_boundary": [{"form": "in place of Ir, 2.0 Å from the plane", "such_places_per_nm2": 7.23, "r²SCAN": {"site_without_the_guest": {"neighbours": "12 Ir at a mean 2.78 Å", "Voronoi_volume_A3": 15.1}, "guest_to_neighbours_A": {"Ir": [2.65, 2.67, 2.69, 2.7, 2.77, 2.77, 2.78, 2.78, 2.78, 2.83, 2.89, 3.09]}, "guest_Voronoi_volume_A3": 15.4, "largest_move_of_the_host_A": 0.09, "guest_Bader_charge_e": 1.78, "segregation_energy_eV": -0.16}}, {"form": "in place of Ir, 0.9 Å from the plane (the roomiest site)", "such_places_per_nm2": 7.23, "r²SCAN": {"site_without_the_guest": {"neighbours": "10 Ir at a mean 2.72 Å", "Voronoi_volume_A3": 15.6}, "guest_to_neighbours_A": {"Ir": [2.55, 2.58, 2.66, 2.67, 2.69, 2.72, 2.82, 2.95, 3.02, 3.06, 3.08]}, "guest_Voronoi_volume_A3": 16.1, "largest_move_of_the_host_A": 0.09, "guest_Bader_charge_e": 1.77, "segregation_energy_eV": -0.09}}, {"form": "in place of Ir, 3.5 Å from the plane", "such_places_per_nm2": 7.23, "r²SCAN": {"site_without_the_guest": {"neighbours": "12 Ir at a mean 2.73 Å", "Voronoi_volume_A3": 14.4}, "guest_to_neighbours_A": {"Ir": [2.71, 2.71, 2.72, 2.72, 2.72, 2.72, 2.72, 2.72, 2.74, 2.75, 2.76, 2.76]}, "guest_Voronoi_volume_A3": 14.4, "largest_move_of_the_host_A": 0.07, "guest_Bader_charge_e": 1.76, "segregation_energy_eV": 0.08}}, {"form": "in place of Ir, 3.0 Å from the plane (the tightest site)", "such_places_per_nm2": 7.23, "r²SCAN": {"site_without_the_guest": {"neighbours": "12 Ir at a mean 2.70 Å", "Voronoi_volume_A3": 14.0}, "guest_to_neighbours_A": {"Ir": [2.63, 2.63, 2.71, 2.71, 2.71, 2.71, 2.73, 2.73, 2.74, 2.75, 2.75, 2.77]}, "guest_Voronoi_volume_A3": 14.1, "largest_move_of_the_host_A": 0.09, "guest_Bader_charge_e": 1.76, "segregation_energy_eV": 0.1}}, {"form": "in place of Ir, 2.5 Å from the plane", "such_places_per_nm2": 7.23, "r²SCAN": {"site_without_the_guest": {"neighbours": "11 Ir at a mean 2.70 Å", "Voronoi_volume_A3": 14.7}, "guest_to_neighbours_A": {"Ir": [2.62, 2.64, 2.67, 2.7, 2.73, 2.73, 2.74, 2.75, 2.76, 2.77, 2.8]}, "guest_Voronoi_volume_A3": 15.0, "largest_move_of_the_host_A": 0.09, "guest_Bader_charge_e": 1.76, "segregation_energy_eV": 0.28}}, {"form": "in place of Ir, 1.4 Å from the plane", "such_places_per_nm2": 7.23, "r²SCAN": {"site_without_the_guest": {"neighbours": "11 Ir at a mean 2.73 Å", "Voronoi_volume_A3": 15.2}, "guest_to_neighbours_A": {"Ir": [2.6, 2.66, 2.7, 2.71, 2.75, 2.77, 2.79, 2.79, 2.8, 2.84, 2.99]}, "guest_Voronoi_volume_A3": 15.7, "largest_move_of_the_host_A": 0.13, "guest_Bader_charge_e": 1.74, "segregation_energy_eV": 0.37}}], "lowest_form": {"segregation_energy_eV": {"r²SCAN": -0.16, "PBEsol": -0.19, "RPBE": -0.16}, "agreement": "The methods agree on the sign. In r²SCAN, PBEsol and RPBE the boundary binds the guest. They span 0.03 eV, or 16% of the largest."}, "cohesion": {"method": "The cell is parted at the weakest cut that was found for the clean boundary (others may be as weak) by 13 Å of vacuum, with a dipole correction, and relaxed. The change in the work of separation is the guest's energy on the faces less that in its lowest form at the boundary (Rice and Wang's measure), so a positive one strengthens it and a negative one embrittles it. This is ideal brittle parting, with no plasticity, and it matters only as far as the guest gathers there. r²SCAN relaxed 4 of the potential's forms on the faces. Some places that would also draw an added Ir atom out of the perfect crystal aren't counted for an added guest.", "lab_check": "This sort passed its lab check, of the sign of a guest's effect on cohesion in metals. Most of those measurements are loose, and the size of the change is unchecked.", "with_the_guest_in_its_lowest_form_on_or_just_under_either_face": {"form": "in place of Ir, 2.3 Å beneath the outermost plane of a face", "r²SCAN": {"site_without_the_guest": {"neighbours": "12 Ir at a mean 2.70 Å", "Voronoi_volume_A3": 14.0}, "guest_to_neighbours_A": {"Ir": [2.54, 2.63, 2.67, 2.72, 2.72, 2.73, 2.73, 2.74, 2.75, 2.77, 2.78, 2.78]}, "guest_Voronoi_volume_A3": 14.1, "largest_move_of_the_host_A": 0.06, "guest_Bader_charge_e": 1.8, "change_in_work_function_eV": -0.03, "segregation_energy_eV": -0.33}, "change_in_work_of_separation_eV_per_guest": {"r²SCAN": -0.17, "PBEsol": -0.14, "RPBE": -0.16}, "at_this_coverage": {"r²SCAN": {"J_m2": -0.03, "percent_of_the_clean_work": -0.7}}, "agreement": "The methods agree on the sign. In r²SCAN, PBEsol and RPBE it lowers the work of separation of the boundary. They span 0.03 eV, or 18% of the largest."}, "with_the_guest_left_where_that_cut_finds_it": {"form": "in place of Ir, 1.2 Å beneath the outermost plane of a face, though open to the vacuum", "r²SCAN": {"site_without_the_guest": {"neighbours": "10 Ir at a mean 2.71 Å"}, "guest_to_neighbours_A": {"Ir": [2.67, 2.68, 2.68, 2.72, 2.73, 2.73, 2.77, 2.77, 2.79, 2.8]}, "largest_move_of_the_host_A": 0.06, "guest_Bader_charge_e": 1.71, "change_in_work_function_eV": -0.01, "segregation_energy_eV": 0.1}, "change_in_work_of_separation_eV_per_guest": {"r²SCAN": 0.26, "PBEsol": 0.24, "RPBE": 0.28}, "at_this_coverage": {"r²SCAN": {"J_m2": 0.05, "percent_of_the_clean_work": 1.1}}, "agreement": "The methods agree on the sign. In r²SCAN, PBEsol and RPBE it raises the work of this parting, which isn't the easiest. They span 0.04 eV, or 14% of the largest."}}, "structure": {"about": "The lowest form at the boundary, relaxed in r²SCAN, in Å, from the guest outwards. The boundary is normal to z.", "cell": [[8.88, -4.153, 0.0], [2.22, 8.306, 0.0], [0.0, 0.0, 25.233]], "atoms": "Ta 0.00 0.00 0.00; Ir -0.04 -2.62 0.38; Ir 2.30 0.32 1.31; Ir -1.18 0.34 2.40; Ir 2.18 -1.45 -0.68; Ir 2.19 1.22 -1.16; Ir -0.05 -1.74 -2.16; Ir -2.23 -0.26 -1.63; Ir -2.24 1.60 0.41; Ir -0.06 2.70 -0.67; Ir -0.04 0.91 -2.68; Ir -2.39 -1.33 0.92; Ir 0.88 -1.31 2.65; Ir 2.03 2.79 0.94; Ir 1.04 1.57 3.21; Ir -2.25 -2.91 -1.17; Ir 2.16 -0.56 -3.23; Ir -2.26 2.40 -2.18; Ir -1.30 2.85 2.73; Ir 4.27 -1.34 0.93; Ir -4.43 0.31 1.28; Ir 1.10 -3.85 2.35; Ir 0.00 4.47 1.28; Ir 2.20 -4.12 -0.15; Ir -1.20 -1.45 4.30; Ir 4.40 -0.26 -1.66; Ir 4.43 1.60 0.39; Ir -0.04 -4.42 -1.67; Ir 2.17 -3.22 -2.69; Ir -4.44 1.21 -1.17; Ir -2.24 4.19 -0.15; Ir -4.48 -1.45 -0.67; Ir 2.16 2.11 -3.73; Ir -2.27 -2.03 -3.74; Ir -2.26 0.63 -4.21; Ir -0.05 3.59 -3.23; Ir -0.06 -0.87 -4.76; Ir 3.29 0.03 3.80; Ir -3.41 0.02 3.80; Ir -1.18 1.23 4.82; Ir 3.27 -2.56 3.20; Ir -3.38 -2.58 3.23; Ir 1.04 -0.26 5.28; Ir 4.41 2.42 -2.20; Ir -0.04 -3.55 -4.24; Ir -0.05 1.80 -5.28; Ir -4.51 -0.56 -3.25; Ir 1.03 -2.92 4.78; Ir -1.16 -4.12 3.77; Ir 3.25 2.70 4.29; Ir -3.35 4.47 2.35; Ir 4.39 -2.04 -3.74; Ir -3.42 2.70 4.30; Ir 4.40 0.63 -4.22; Ir 2.17 -2.36 -5.25; Ir 2.17 0.32 -5.76; Ir -2.26 5.07 -2.69; Ir -2.28 3.28 -4.77; Ir 1.03 2.40 5.81; Ir -1.18 3.89 5.30; Ir -2.27 -1.16 -6.29; Ir 3.15 -5.47 2.70; Ir 3.24 -1.75 5.82; Ir -3.42 -1.75 5.82; Ir -1.19 -0.56 6.86; Ir 3.25 0.92 6.33; Ir -1.19 -3.24 6.33; Ir -3.41 0.92 6.33; Ir 2.17 -5.02 -4.77; Ir -0.05 4.48 -5.76; Ir -0.05 -2.63 -6.81; Ir 2.17 3.00 -6.29; Ir -4.49 -2.36 -5.26; Ir -4.49 0.32 -5.76; Ir -0.07 0.02 -7.33; Ir -2.28 1.51 -6.80; Ir 3.24 -4.41 5.30; Ir 1.03 -2.04 7.37; Ir 4.38 -1.16 -6.30; Ir -1.19 2.12 7.38; Ir 1.04 0.63 7.85; Ir -3.40 5.38 4.79; Ir 4.39 1.51 -6.81; Ir 2.15 -1.46 -7.83; Ir -0.07 2.69 -7.83; Ir 1.03 -4.71 6.86; Ir -3.41 3.60 6.86; Ir 2.15 -4.13 -7.33; Ir 2.16 1.22 -8.33; Ir -2.29 4.17 -7.33; Ir 3.25 -0.87 8.40; Ir 1.03 3.29 8.40; Ir -3.41 -0.87 8.40; Ir -2.28 -2.93 -8.33; Ir -2.31 -0.27 -8.84; Ir -4.51 -1.46 -7.83; Ir 3.26 -3.52 7.86; Ir -1.18 -2.36 8.88; Ir -1.18 4.78 7.86; Ir -1.18 0.32 9.39; Ir -4.50 1.22 -8.33; Ir -0.08 -1.82 -9.40; Ir 3.26 1.80 8.88; Ir -3.40 1.80 8.89; Ir 4.35 -0.27 -8.84; Ir -0.09 -4.42 -8.84; Ir -2.30 2.33 -9.40; Ir 0.05 1.08 -9.91; Ir 1.04 -1.16 9.93; Ir 3.25 -6.19 7.37; Ir 1.04 -3.83 9.39; Ir -1.18 2.99 9.93; Ir 2.10 -0.56 -10.27; Ir 1.04 1.51 10.43; Ir 4.36 2.33 -9.40; Ir 2.27 -3.07 -9.91; Ir -0.12 3.60 -10.27; Ir -3.40 4.47 9.39; Ir 3.26 -2.64 10.44; Ir -4.56 -0.56 -10.27; Ir -3.40 -2.64 10.44; Ir -1.23 -0.56 -11.34; Ir -2.17 5.23 -9.91; Ir 3.25 0.02 10.96; Ir -3.41 0.02 10.96; Ir -1.19 -1.46 11.46; Ir 3.26 -5.31 9.93; Ir 1.03 4.17 10.96; Ir -1.17 1.22 11.96; Ir -1.06 -3.07 -11.69; Ir -3.28 1.08 -11.69; Ir 3.25 2.69 11.46; Ir 3.38 1.08 -11.69; Ir -3.41 2.69 11.46; Ir 0.99 -4.71 -11.34; Ir 1.05 -2.94 11.96; Ir -3.45 3.60 -11.34; Ir 1.03 2.33 -12.20; Ir 1.02 -0.27 12.47; Ir 3.25 -1.82 -12.20; Ir -3.41 -1.82 -12.20; Ir -1.20 3.88 12.47; Ir -3.39 5.37 11.96; Ir 3.24 -4.42 12.47"}, "run_times": ["relaxations with the learned potential PET-MAD, which propose the guest's sites, 3 runs (108 to 144 atoms): 94 to 317 s each on 16 vCPUs (AMD EPYC).", "r²SCAN relaxation, 4 runs (108 to 109 atoms): 135 to 554 s each on 8 vCPUs (AMD EPYC).", "r²SCAN single point, with a search for lower electronic states, in the DFT code, 8 runs (108 to 144 atoms): 302 to 2,246 s each on 16 vCPUs (AMD EPYC, AMD EPYC 9755, Intel Xeon, Intel Xeon 6975P-C).", "r²SCAN single point, with a search for lower electronic states, in the DFT code, 2 runs (108 to 144 atoms): 43 to 102 s each on one H200.", "PBEsol stresses of the perfect crystal, for its lattice, in the DFT code (1 atoms): 5 s on 16 vCPUs (AMD EPYC).", "PBEsol single point, with a search for lower electronic states, in the DFT code, 2 runs (108 atoms): 139 to 247 s each on 8 vCPUs (AMD EPYC).", "RPBE stresses of the perfect crystal, for its lattice, in the DFT code (1 atoms): 5 s on 16 vCPUs (AMD EPYC).", "RPBE single point, with a search for lower electronic states, in the DFT code, 2 runs (108 atoms): 145 to 292 s each on 8 vCPUs (AMD EPYC).", "r²SCAN relaxation, 8 runs (144 atoms): 327 to 980 s each on 16 vCPUs (AMD EPYC, AMD EPYC 9755, Intel Xeon, Intel Xeon 6975P-C).", "PBEsol single point, with a search for lower electronic states, in the DFT code, 3 runs (144 atoms): 22 to 31 s each on one H100.", "PBEsol single point, with a search for lower electronic states, in the DFT code, 2 runs (144 atoms): 26 to 38 s each on one H200.", "RPBE single point, with a search for lower electronic states, in the DFT code, 3 runs (144 atoms): 23 to 35 s each on one H100.", "RPBE single point, with a search for lower electronic states, in the DFT code, 2 runs (144 atoms): 22 to 40 s each on one H200.", "r²SCAN relaxation (144 atoms): 23 s on one H200.", "r²SCAN relaxation, 5 runs (144 atoms): 21 to 28 s each on one H100.", "r²SCAN single point, with a search for lower electronic states, in the DFT code, 3 runs (144 atoms): 113 to 136 s each on one H100."]}